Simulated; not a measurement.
{"material": "Pnnm OsP₂(001) on Pm-3m LaAlO₃(110)", "family": "junctions of semiconductors and insulators", "design": {"substrate": "LaAlO3 Pm-3m", "film": "OsP2", "fit": 1}, "method": "One abrupt interface between two stoichiometric slabs in vacuum, at 0 K, with the film strained to the substrate. Indices are on the axes of each space group's standard setting. Each crystal was relaxed beforehand in r²SCAN+rVV10 in VASP. The learned potential PET-MAD ranked its faces and endings, and with D3 chose the arrangement, and but for magnetic metals and some other magnets set the film's thinning and inner displacements and each slab's far face, which DFT holds as they are. r²SCAN+rVV10 in our DFT code (PAW, 480 eV, dipole correction) relaxed up to 6 Å on each side of the interface, and the same atoms of each slab alone, for up to three pairs of endings. The values are those of the pair with the highest work of separation less the cost of its two cuts, which is the potential's less what the bare slabs gain in DFT. Band edges are those of the unstrained bulk crystals in HSE06, plus any spin–orbit shift from r²SCAN in VASP, lined up by the atoms' potentials in each slab's middle, and followed to the interface along any field there.", "check_against_measurements": {"summary": "The valence offsets were compared with published measurements on 103 pairs, whatever face was measured, and the conduction offsets on 40, many of them derived from measured gaps. They were 0.91 and 0.93 eV off (root mean square). Half of the valence offsets were within 0.38 eV, but 19 missed by over 1 eV, and the worst by 3.9 eV. Sorted afterwards, those with a face that is said to be made neutral by a partly filled plane, or with a warning of a field, did no better than predicting no change, and those with a gap of over 6 eV were about 1.2 eV off. The work and the dipole are unchecked. About a fifth of the library was added after this comparison: most of its magnets, ordered alloys and semimetals, every crystal of over 24 atoms, and those with Pr, Nd or a noble gas.", "properties": {"valence offset": {"bar": "missed, with a mean error in a change of 0.92 eV, against a bar of 0.35 and 1.76 for predicting no change", "least_change_taken_as_resolved": "0.95 eV"}, "conduction offset": {"bar": "missed, with a mean error in a change of 0.70 eV, against a bar of 0.35 and 1.42 for predicting no change", "least_change_taken_as_resolved": "0.95 eV"}}}, "warnings": ["Nothing tests how far the two crystals would react in time, or whether this interface could be grown. Other faces, endings or oxygen contents can give very different values."], "caution": "Some of these results are doubtful; see the notes after them.", "substrate": {"formula": "LaAlO3", "space_group": "Pm-3m", "lattice_lengths_A": [3.775, 3.775, 3.775], "face": "(110)", "cells_in_the_ending": 1, "outer_planes_before_relaxing": "O, LaAlO at 1.3 Å, O₂ at 2.7 Å (the cut goes through a plane of O₂, and leaves it partly filled, with O)", "on_the_relaxed_bare_face": "each element's outermost atom lies at a depth of 0.0 Å for O, 0.9 Å for La and 1.1 Å for Al", "hse06_gap_eV": 4.87, "r2scan_rvv10_gap_without_spin_orbit_coupling_eV": 4.0, "spin_orbit_coupling_included": true, "bare_ionisation_energy_eV": 7.39, "bare_electron_affinity_eV": 2.52}, "film": {"formula": "OsP2", "space_group": "Pnnm", "lattice_lengths_A": [5.088, 5.895, 2.931], "face": "(001)", "cells_in_the_ending": 1, "outer_planes_before_relaxing": "OsP₂, OsP₂ at 1.5 Å, OsP₂ at 2.9 Å", "on_the_relaxed_bare_face": "each element's outermost atom lies at a depth of 0.0 Å for P and 0.0 Å for Os", "note": "The lattice lengths are the unstrained crystal's, and the bare levels the strained film's.", "hse06_gap_eV": 1.38, "r2scan_rvv10_gap_without_spin_orbit_coupling_eV": 0.92, "spin_orbit_coupling_included": true, "bare_ionisation_energy_eV": 5.63, "bare_electron_affinity_eV": 4.25}, "fit": "2 cells of OsP₂(001) on 3 of LaAlO₃(110), with [100] along [1-10], in 60.5 Å² and 201 atoms; the film is strained by +4.9% and −3.9% in the plane and −0.7% along its normal", "values": {"valence_offset_eV": 3.21, "conduction_offset_eV": -0.29, "work_of_separation_J_per_m2": 1.52, "shortest_distance_across_A": 1.69, "interface_dipole_eV": 1.44, "alignment": "straddling (type I), with the lower conduction edge in OsP₂ and the higher valence edge in OsP₂"}, "standard_errors": {}, "definitions": {"valence_offset_eV": "The film's valence edge less the substrate's.", "conduction_offset_eV": "The film's conduction edge less the substrate's.", "work_of_separation_J_per_m2": "The energy to part the interface into two relaxed slabs, with the film still strained.", "shortest_distance_across_A": "The shortest distance between an atom of the substrate and one of the film.", "interface_dipole_eV": "How far joining raises the film's levels against the substrate's, from where a common vacuum level puts them."}, "search": ["the learned potential PET-MAD, with D3's dispersion, relaxed 32 placings, and has a work of separation of 1.57 J/m² for this one", "LaAlO₃ ends, before relaxing and in one cell of its face, in O, LaAlO at 1.3 Å, O₂ at 2.7 Å (the cut goes through a plane of O₂, and leaves it partly filled, with O)", "OsP₂ ends, before relaxing and in one cell of its face, in OsP₂, OsP₂ at 1.5 Å, OsP₂ at 2.9 Å"], "other_endings": [], "bonding": "shortest distance across 1.69 Å (P–O, the film's atom first); contacts within 1.17 times their covalent radii and 0.7 Å of both atoms' shortest: P–O 3.3 per nm² at 1.69–1.73 Å, Os–O 3.3 per nm² at 2.19–2.22 Å, Os–Al 1.7 per nm² at 2.72 Å, P–La 5.0 per nm² at 3.19–3.28 Å", "structure": {"cell_A": [[0.0, 5.338, 0.0], [-11.325, 0.0, 0.0], [0.0, 0.0, 56.0]], "symbols": "O La Al O O O La Al O O O La Al O O O La Al O O O La Al O O O La Al O O O La Al O O O La Al O O O La Al O O O La Al O O O La Al O O O La Al O O O La Al O O O La Al O O O La Al O O O La Al O O O La Al O O O La Al O O O La Al O O O La Al O O O La Al O O Os P P Os P P Os P P Os P P Os P P Os P P Os P P Os P P Os P P Os P P Os P P Os P P Os P P Os P P Os P P Os P P Os P P Os P P Os P P Os P P Os P P Os P P Os P P Os P P Os P P Os P P Os P P Os P P Os P P Os P P Os P P Os P P", "substrate_atoms": 105, "positions_from_the_learned_potential_A": [[-5.66, 4.32, 7.4], [-7.55, 5.28, 8.37], [-5.66, 2.82, 8.48], [-7.55, 2.53, 8.3], [-5.66, 1.28, 9.61], [-5.66, 3.9, 9.93], [-7.55, 2.65, 11.11], [-5.66, 0.0, 11.09], [-7.55, 0.02, 11.09], [-5.66, 4.06, 12.5], [-5.66, 1.38, 12.38], [-7.55, 0.0, 13.76], [-5.66, 2.67, 13.76], [-7.55, 2.67, 13.76], [-5.66, 1.33, 15.1], [-5.66, 4.0, 15.1], [-7.55, 2.67, 16.43], [-5.66, 0.0, 16.43], [-7.55, 0.0, 16.43], [-5.66, 4.0, 17.77], [-5.66, 1.33, 17.77], [-7.55, 0.0, 19.1], [-5.66, 2.67, 19.1], [-7.55, 2.67, 19.1], [-5.65, 1.38, 20.51], [-5.66, 4.07, 20.39], [-7.55, 2.7, 21.7], [-5.66, 5.33, 21.79], [-7.6, 0.02, 21.85], [-5.66, 3.89, 22.93], [-5.68, 1.18, 23.25], [-7.47, 5.33, 24.45], [-5.66, 2.69, 24.32], [-7.59, 2.56, 24.17], [-5.66, 4.08, 25.48], [-1.89, 4.32, 7.4], [-3.77, 5.28, 8.37], [-1.89, 2.82, 8.48], [-3.77, 2.53, 8.3], [-1.89, 1.28, 9.61], [-1.89, 3.9, 9.93], [-3.78, 2.65, 11.11], [-1.89, 0.0, 11.09], [-3.77, 0.02, 11.09], [-1.89, 4.06, 12.5], [-1.89, 1.38, 12.38], [-3.77, 0.0, 13.76], [-1.89, 2.67, 13.76], [-3.77, 2.67, 13.76], [-1.89, 1.33, 15.1], [-1.89, 4.0, 15.1], [-3.77, 2.67, 16.43], [-1.89, 0.0, 16.43], [-3.77, 0.0, 16.43], [-1.89, 4.0, 17.77], [-1.89, 1.33, 17.77], [-3.77, 0.0, 19.1], [-1.89, 2.67, 19.1], [-3.77, 2.67, 19.1], [-1.92, 1.36, 20.49], [-1.92, 4.0, 20.45], [-3.77, 2.69, 21.71], [-1.83, 5.31, 21.83], [-3.72, 0.01, 21.89], [-1.72, 3.93, 23.12], [-1.63, 1.2, 23.31], [-3.82, 0.03, 24.49], [-1.92, 2.64, 24.41], [-3.76, 2.5, 24.13], [-2.29, 3.93, 25.67], [-9.44, 4.32, 7.4], [-11.32, 5.28, 8.37], [-9.44, 2.82, 8.48], [-11.32, 2.53, 8.3], [-9.44, 1.28, 9.61], [-9.44, 3.9, 9.93], [-0.0, 2.65, 11.11], [-9.44, 0.0, 11.09], [-11.32, 0.02, 11.09], [-9.44, 4.06, 12.5], [-9.44, 1.38, 12.38], [0.0, 0.0, 13.76], [-9.44, 2.67, 13.76], [0.0, 2.67, 13.76], [-9.44, 1.33, 15.1], [-9.44, 4.0, 15.1], [0.0, 2.67, 16.43], [-9.44, 0.0, 16.43], [0.0, 0.0, 16.43], [-9.44, 4.0, 17.77], [-9.44, 1.33, 17.77], [0.0, 0.0, 19.1], [-9.44, 2.67, 19.1], [0.0, 2.67, 19.1], [-9.42, 1.39, 20.53], [-9.4, 4.05, 20.39], [-0.02, 2.65, 21.7], [-9.5, 5.31, 21.81], [-11.32, 5.34, 21.62], [-9.59, 3.86, 22.98], [-9.66, 1.13, 23.43], [-0.06, 5.27, 24.83], [-9.42, 2.7, 24.33], [-11.28, 2.71, 24.89], [-9.17, 4.09, 25.55], [-2.51, 5.16, 48.6], [-0.41, 4.32, 48.6], [-4.62, 0.65, 48.58], [-5.34, 2.48, 47.27], [-1.83, 1.59, 47.33], [-3.19, 3.39, 47.33], [-2.51, 5.16, 45.81], [-0.37, 4.27, 45.83], [-4.65, 0.7, 45.83], [-5.34, 2.49, 44.42], [-1.83, 1.59, 44.39], [-3.19, 3.38, 44.39], [-2.51, 5.16, 42.96], [-0.36, 4.26, 42.96], [-4.65, 0.72, 42.96], [-5.34, 2.49, 41.5], [-1.82, 1.6, 41.5], [-3.19, 3.38, 41.5], [-2.51, 5.16, 40.05], [-0.36, 4.26, 40.04], [-4.65, 0.72, 40.05], [-5.34, 2.49, 38.59], [-1.82, 1.6, 38.59], [-3.19, 3.38, 38.59], [-2.51, 5.16, 37.13], [-0.36, 4.26, 37.13], [-4.65, 0.72, 37.14], [-5.34, 2.49, 35.68], [-1.82, 1.6, 35.68], [-3.19, 3.38, 35.68], [-2.51, 5.16, 34.22], [-0.36, 4.26, 34.22], [-4.65, 0.72, 34.22], [-5.34, 2.49, 32.77], [-1.82, 1.6, 32.77], [-3.19, 3.38, 32.77], [-2.51, 5.16, 31.34], [-0.36, 4.26, 31.32], [-4.66, 0.72, 31.31], [-5.33, 2.5, 29.9], [-1.82, 1.59, 29.89], [-3.19, 3.37, 29.92], [-2.52, 5.14, 28.54], [-0.38, 4.21, 28.39], [-4.65, 0.76, 28.3], [-5.33, 2.58, 27.04], [-1.87, 1.47, 26.96], [-3.09, 3.34, 27.06], [-8.18, 5.16, 48.6], [-6.07, 4.32, 48.6], [-10.28, 0.65, 48.58], [-11.0, 2.48, 47.27], [-7.49, 1.59, 47.33], [-8.85, 3.39, 47.33], [-8.17, 5.16, 45.81], [-6.03, 4.27, 45.83], [-10.31, 0.7, 45.83], [-11.0, 2.49, 44.42], [-7.49, 1.59, 44.39], [-8.85, 3.38, 44.39], [-8.17, 5.16, 42.96], [-6.02, 4.26, 42.96], [-10.32, 0.72, 42.96], [-11.0, 2.49, 41.5], [-7.48, 1.6, 41.5], [-8.86, 3.38, 41.5], [-8.17, 5.16, 40.05], [-6.02, 4.26, 40.04], [-10.32, 0.72, 40.05], [-11.0, 2.49, 38.59], [-7.48, 1.6, 38.59], [-8.86, 3.38, 38.59], [-8.17, 5.16, 37.13], [-6.02, 4.26, 37.13], [-10.32, 0.72, 37.14], [-11.0, 2.49, 35.68], [-7.48, 1.6, 35.68], [-8.86, 3.38, 35.68], [-8.17, 5.16, 34.22], [-6.02, 4.26, 34.22], [-10.32, 0.72, 34.22], [-11.0, 2.49, 32.77], [-7.48, 1.6, 32.77], [-8.86, 3.38, 32.77], [-8.17, 5.16, 31.32], [-6.02, 4.26, 31.32], [-10.32, 0.71, 31.32], [-11.01, 2.48, 29.91], [-7.48, 1.62, 29.88], [-8.87, 3.39, 29.9], [-8.17, 5.17, 28.49], [-6.02, 4.27, 28.41], [-10.33, 0.71, 28.36], [-11.06, 2.41, 27.08], [-7.45, 1.68, 27.07], [-8.99, 3.42, 27.09]], "relaxed_positions_A": [[-5.66, 4.32, 7.4], [-7.55, 5.28, 8.37], [-5.66, 2.82, 8.48], [-7.55, 2.53, 8.3], [-5.66, 1.28, 9.61], [-5.66, 3.9, 9.93], [-7.55, 2.65, 11.11], [-5.66, 0.0, 11.09], [-7.55, 0.02, 11.09], [-5.66, 4.06, 12.5], [-5.66, 1.38, 12.38], [-7.55, 0.0, 13.76], [-5.66, 2.67, 13.76], [-7.55, 2.67, 13.76], [-5.66, 1.33, 15.1], [-5.66, 4.0, 15.1], [-7.55, 2.67, 16.43], [-5.66, 0.0, 16.43], [-7.55, 0.0, 16.43], [-5.66, 4.0, 17.77], [-5.66, 1.33, 17.77], [-7.55, 0.0, 19.1], [-5.66, 2.67, 19.1], [-7.55, 2.67, 19.1], [-5.65, 1.38, 20.52], [-5.67, 4.09, 20.38], [-7.55, 2.69, 21.73], [-5.64, 5.33, 21.81], [-7.6, 0.05, 21.86], [-5.74, 3.87, 22.92], [-5.65, 1.19, 23.25], [-7.45, 5.36, 24.46], [-5.65, 2.72, 24.35], [-7.62, 2.53, 24.24], [-5.71, 4.14, 25.48], [-1.89, 4.32, 7.4], [-3.77, 5.28, 8.37], [-1.89, 2.82, 8.48], [-3.77, 2.53, 8.3], [-1.89, 1.28, 9.61], [-1.89, 3.9, 9.93], [-3.78, 2.65, 11.11], [-1.89, 0.0, 11.09], [-3.77, 0.02, 11.09], [-1.89, 4.06, 12.5], [-1.89, 1.38, 12.38], [-3.77, 0.0, 13.76], [-1.89, 2.67, 13.76], [-3.77, 2.67, 13.76], [-1.89, 1.33, 15.1], [-1.89, 4.0, 15.1], [-3.77, 2.67, 16.43], [-1.89, 0.0, 16.43], [-3.77, 0.0, 16.43], [-1.89, 4.0, 17.77], [-1.89, 1.33, 17.77], [-3.77, 0.0, 19.1], [-1.89, 2.67, 19.1], [-3.77, 2.67, 19.1], [-1.93, 1.35, 20.48], [-1.91, 4.01, 20.44], [-3.78, 2.68, 21.75], [-1.84, 5.32, 21.83], [-3.72, -0.02, 21.89], [-1.6, 3.93, 23.11], [-1.66, 1.24, 23.28], [-3.88, 0.14, 24.73], [-1.93, 2.67, 24.39], [-3.75, 2.6, 24.12], [-2.2, 3.98, 25.64], [-9.44, 4.32, 7.4], [-11.32, 5.28, 8.37], [-9.44, 2.82, 8.48], [-11.32, 2.53, 8.3], [-9.44, 1.28, 9.61], [-9.44, 3.9, 9.93], [-0.0, 2.65, 11.11], [-9.44, 0.0, 11.09], [-11.32, 0.02, 11.09], [-9.44, 4.06, 12.5], [-9.44, 1.38, 12.38], [0.0, 0.0, 13.76], [-9.44, 2.67, 13.76], [0.0, 2.67, 13.76], [-9.44, 1.33, 15.1], [-9.44, 4.0, 15.1], [0.0, 2.67, 16.43], [-9.44, 0.0, 16.43], [0.0, 0.0, 16.43], [-9.44, 4.0, 17.77], [-9.44, 1.33, 17.77], [0.0, 0.0, 19.1], [-9.44, 2.67, 19.1], [0.0, 2.67, 19.1], [-9.41, 1.39, 20.51], [-9.39, 4.05, 20.39], [-0.02, 2.64, 21.7], [-9.49, 5.33, 21.8], [-11.32, 5.37, 21.6], [-9.61, 3.89, 22.99], [-9.68, 1.18, 23.39], [-0.09, 5.29, 24.72], [-9.44, 2.74, 24.33], [-11.25, 2.67, 24.95], [-9.17, 4.16, 25.53], [-2.51, 5.25, 48.67], [-0.41, 4.42, 48.67], [-4.62, 0.75, 48.66], [-5.34, 2.58, 47.35], [-1.82, 1.68, 47.41], [-3.19, 3.49, 47.41], [-2.51, 5.25, 45.89], [-0.37, 4.37, 45.91], [-4.64, 0.8, 45.91], [-5.34, 2.58, 44.49], [-1.83, 1.69, 44.47], [-3.18, 3.48, 44.47], [-2.5, 5.25, 43.03], [-0.36, 4.35, 43.03], [-4.65, 0.81, 43.04], [-5.34, 2.58, 41.58], [-1.82, 1.69, 41.58], [-3.19, 3.48, 41.58], [-2.5, 5.25, 40.12], [-0.36, 4.35, 40.12], [-4.65, 0.81, 40.12], [-5.34, 2.58, 38.67], [-1.82, 1.69, 38.67], [-3.19, 3.48, 38.67], [-2.5, 5.25, 37.21], [-0.36, 4.35, 37.21], [-4.65, 0.81, 37.21], [-5.34, 2.58, 35.76], [-1.82, 1.69, 35.75], [-3.19, 3.48, 35.76], [-2.5, 5.25, 34.3], [-0.36, 4.35, 34.3], [-4.65, 0.81, 34.3], [-5.34, 2.58, 32.85], [-1.82, 1.69, 32.84], [-3.19, 3.48, 32.85], [-2.5, 5.25, 31.4], [-0.37, 4.36, 31.4], [-4.64, 0.81, 31.37], [-5.33, 2.6, 29.96], [-1.83, 1.67, 29.93], [-3.2, 3.45, 29.96], [-2.51, 5.2, 28.54], [-0.38, 4.31, 28.49], [-4.66, 0.81, 28.35], [-5.39, 2.6, 27.05], [-1.89, 1.47, 26.88], [-3.01, 3.41, 27.06], [-8.17, 5.25, 48.67], [-6.07, 4.42, 48.67], [-10.28, 0.75, 48.66], [-11.0, 2.58, 47.35], [-7.49, 1.68, 47.41], [-8.85, 3.49, 47.41], [-8.17, 5.25, 45.89], [-6.03, 4.37, 45.91], [-10.31, 0.8, 45.91], [-11.0, 2.58, 44.49], [-7.49, 1.69, 44.47], [-8.85, 3.48, 44.47], [-8.17, 5.25, 43.03], [-6.02, 4.35, 43.03], [-10.31, 0.81, 43.04], [-11.0, 2.58, 41.58], [-7.48, 1.69, 41.58], [-8.85, 3.48, 41.58], [-8.17, 5.25, 40.12], [-6.02, 4.35, 40.12], [-10.31, 0.81, 40.12], [-11.0, 2.58, 38.67], [-7.48, 1.69, 38.67], [-8.85, 3.48, 38.67], [-8.17, 5.25, 37.21], [-6.02, 4.35, 37.21], [-10.31, 0.81, 37.21], [-11.0, 2.58, 35.76], [-7.48, 1.69, 35.75], [-8.85, 3.48, 35.76], [-8.17, 5.25, 34.3], [-6.02, 4.35, 34.3], [-10.31, 0.81, 34.3], [-11.0, 2.58, 32.85], [-7.48, 1.69, 32.84], [-8.85, 3.48, 32.85], [-8.17, 5.27, 31.37], [-6.02, 4.37, 31.37], [-10.31, 0.8, 31.4], [-11.01, 2.58, 29.97], [-7.46, 1.74, 29.98], [-8.87, 3.49, 29.96], [-8.19, 5.29, 28.47], [-6.02, 4.36, 28.45], [-10.32, 0.84, 28.46], [-11.08, 2.52, 27.13], [-7.45, 1.8, 27.22], [-9.04, 3.55, 27.11]], "largest_force_eV_per_A": 0.076}, "notes_on_the_results": {"warnings": ["LaAlO₃'s bare levels, and so the dipole, are those of its partly filled plane, and may be far from a real surface's. So may the line-up, where the crystals hardly bond.", "Alone, the slab of OsP₂ has states deep in its gap, as a face that isn't fully reconstructed does. Its bare levels, the dipole and the work may therefore be far from a real surface's, and so may the line-up where the crystals hardly bond.", "The joined cell has next to no gap in r²SCAN, so the offsets depend on how the states there are filled."]}, "run_times": ["structure search with the learned potential PET-MAD and D3 (201 atoms): 438 s on 16 vCPUs (AMD EPYC).", "r²SCAN+rVV10 potentials and edges of a bulk crystal in our DFT code, 2 runs (5 to 6 atoms): 4 to 11 s each on 16 vCPUs (AMD EPYC).", "HSE06 band edges of a bulk crystal in our DFT code, 2 runs (5 to 6 atoms): 5 to 7 s each on 16 vCPUs (AMD EPYC).", "r²SCAN+rVV10 relaxation of a slab in our DFT code, 3 runs (96 to 201 atoms): 108 to 1,639 s each on 16 vCPUs (AMD EPYC, Intel Xeon).", "r²SCAN+rVV10 single point of a slab in our DFT code, 3 runs (96 to 201 atoms): 60 to 194 s each on 16 vCPUs (AMD EPYC, Intel Xeon)."]}